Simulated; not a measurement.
{"material": "P3₂21 SiO₂(01-11) on F-43m CdS(110)", "family": "junctions of semiconductors and insulators", "design": {"substrate": "CdS F-43m", "film": "SiO2", "fit": 1}, "method": "One abrupt interface between two stoichiometric slabs in vacuum, at 0 K, with the film strained to the substrate. Indices are on the axes of each space group's standard setting. Each crystal was relaxed beforehand in r²SCAN+rVV10 in VASP. The learned potential PET-MAD ranked its faces and endings, and with D3 chose the arrangement, and but for magnetic metals and some other magnets set the film's thinning and inner displacements and each slab's far face, which DFT holds as they are. r²SCAN+rVV10 in our DFT code (PAW, 480 eV, dipole correction) relaxed up to 6 Å on each side of the interface, and the same atoms of each slab alone, for up to three pairs of endings. The values are those of the pair with the highest work of separation less the cost of its two cuts, which is the potential's less what the bare slabs gain in DFT. That pair's bare film is then compared, by its shape, with a table, made once beforehand, of the substrates that this library's calculations relaxed for the same cut of its face. Here the most like of them lies clearly above the lowest in a cell that tiles this one, of those with no more paired anions. So the film is also started from that lowest slab, strained to fit, and relaxed and run in the same way as the search's. It ends 0.67 J/m² lower, so the work of separation, the film's bare levels and the dipole are that film's. The field that carries the film's band edges to the interface in the joined cell is still fitted with the search's own film. Band edges are those of the unstrained bulk crystals in HSE06, plus any spin–orbit shift, lined up by the atoms' potentials in each slab's middle, and followed to the interface along any field there. The spin–orbit shifts of CdS are from r²SCAN in VASP.", "check_against_measurements": {"summary": "The valence offsets were compared with published measurements on 103 pairs, whatever face was measured, and the conduction offsets on 40, many of them derived from measured gaps. They were 0.91 and 0.93 eV off (root mean square). Half of the valence offsets were within 0.38 eV, but 19 missed by over 1 eV, and the worst by 3.9 eV. Sorted afterwards, those with a face that is said to be made neutral by a partly filled plane, or with a warning of a field, did no better than predicting no change, and those with a gap of over 6 eV were about 1.2 eV off. The work and the dipole are unchecked. About a fifth of the library was added after this comparison: most of its magnets, ordered alloys and semimetals, every crystal of over 24 atoms, and those with Pr, Nd or a noble gas.", "properties": {"valence offset": {"bar": "missed, with a mean error in a change of 0.92 eV, against a bar of 0.35 and 1.76 for predicting no change", "least_change_taken_as_resolved": "0.95 eV"}, "conduction offset": {"bar": "missed, with a mean error in a change of 0.70 eV, against a bar of 0.35 and 1.42 for predicting no change", "least_change_taken_as_resolved": "0.95 eV"}}}, "known_limit": "Our DFT code often warns that a k-mesh, which is shifted off Γ, lacks the crystal's symmetry. For 107 bulk crystals with that warning, the HSE06 gaps were within 0.1 eV of VASP's. Its effect on the slabs is untested.", "warnings": ["Nothing tests how far the two crystals would react in time, or whether this interface could be grown. Other faces, endings or oxygen contents can give very different values."], "caution": "Some of these results are doubtful; see the notes after them.", "substrate": {"formula": "CdS", "space_group": "F-43m", "lattice_lengths_A": [5.862, 5.862, 5.862], "face": "(110)", "cells_in_the_ending": 1, "outer_planes_before_relaxing": "CdS, CdS at 2.1 Å", "on_the_relaxed_bare_face": "each element's outermost atom lies at a depth of 0.0 Å for S and 0.7 Å for Cd", "hse06_gap_eV": 2.11, "r2scan_rvv10_gap_without_spin_orbit_coupling_eV": 1.5, "spin_orbit_coupling_included": true, "bare_ionisation_energy_eV": 6.69, "bare_electron_affinity_eV": 4.58}, "film": {"formula": "SiO2", "space_group": "P3_221", "lattice_lengths_A": [4.874, 4.874, 5.383], "face": "(01-11)", "cells_in_the_ending": 1, "outer_planes_before_relaxing": "O, SiO at 0.9 Å, SiO₂ at 1.3 Å, SiO at 1.7 Å", "on_the_relaxed_bare_face": "each element's outermost atom lies at a depth of 0.0 Å for O and 0.9 Å for Si", "note": "The lattice lengths are the unstrained crystal's, and the bare levels the strained film's.", "hse06_gap_eV": 7.86, "r2scan_rvv10_gap_without_spin_orbit_coupling_eV": 6.59, "spin_orbit_coupling_included": false, "bare_ionisation_energy_eV": 9.27, "bare_electron_affinity_eV": 1.41}, "fit": "3 cells of SiO₂(01-11) on 4 of CdS(110), with [11-2-3] along [1-1-2], in 97.2 Å² and 250 atoms; the film is strained by −1.1% and −1.8% in the plane and +0.5% along its normal", "values": {"valence_offset_eV": null, "conduction_offset_eV": null, "work_of_separation_J_per_m2": 0.44, "shortest_distance_across_A": 2.03, "interface_dipole_eV": null, "alignment": null}, "standard_errors": {}, "definitions": {"valence_offset_eV": "The film's valence edge less the substrate's.", "conduction_offset_eV": "The film's conduction edge less the substrate's.", "work_of_separation_J_per_m2": "The energy to part the interface into two relaxed slabs, with the film still strained.", "shortest_distance_across_A": "The shortest distance between an atom of the substrate and one of the film.", "interface_dipole_eV": "How far joining raises the film's levels against the substrate's, from where a common vacuum level puts them."}, "search": ["the learned potential PET-MAD, with D3's dispersion, relaxed 32 placings, and has a work of separation of 1.21 J/m² for this one, against its own bare slabs", "CdS ends, before relaxing and in one cell of its face, in CdS, CdS at 2.1 Å", "SiO₂ ends, before relaxing and in one cell of its face, in O, SiO at 0.9 Å, SiO₂ at 1.3 Å, SiO at 1.7 Å", "SiO₂ is chiral, and the search may have laid it in either hand"], "other_endings": [], "bonding": "shortest distance across 2.03 Å (O–Cd, the film's atom first); contacts within 1.17 times their covalent radii and 0.7 Å of both atoms' shortest: O–Cd 4.1 per nm² at 2.03–2.27 Å, Si–S 3.1 per nm² at 2.10–2.16 Å", "structure": {"cell_A": [[4.145, 5.862, 0.0], [-12.435, 5.862, 0.0], [0.0, 0.0, 56.0]], "symbols": "Cd S Cd S Cd S Cd S Cd S Cd S Cd S Cd S Cd S Cd S Cd S Cd S Cd S Cd S Cd S Cd S Cd S Cd S Cd S Cd S Cd S Cd S Cd S Cd S Cd S Cd S Cd S Cd S Cd S Cd S Cd S Cd S Cd S Cd S Cd S Cd S Cd S Cd S Cd S Cd S Cd S Cd S Cd S Cd S O Si O O Si O O Si O O Si O O Si O O Si O O Si O O Si O O Si O O Si O O Si O O Si O O Si O O Si O O Si O O Si O O Si O O Si O O Si O O Si O O Si O O Si O O Si O O Si O O Si O O Si O O Si O O Si O O Si O O Si O O Si O O Si O O Si O O Si O O Si O O Si O O Si O O Si O O Si O O Si O O Si O O Si O O Si O O Si O O Si O O Si O O Si O O Si O O Si O O Si O O Si O O Si O O Si O O Si O", "substrate_atoms": 88, "positions_from_the_learned_potential_A": [[-8.28, 6.3, 7.95], [-6.21, 7.45, 7.3], [-6.21, 8.83, 9.4], [-8.28, 10.28, 9.56], [-8.29, 5.91, 11.63], [-6.21, 7.37, 11.54], [-6.22, 8.79, 13.64], [-8.29, 10.26, 13.64], [-8.29, 5.86, 15.71], [-6.22, 7.33, 15.71], [-6.22, 8.79, 17.79], [-8.29, 10.26, 17.79], [-8.29, 5.86, 19.86], [-6.22, 7.33, 19.86], [-6.22, 8.79, 21.93], [-8.29, 10.26, 21.93], [-8.38, 5.96, 23.94], [-6.14, 7.1, 23.75], [-6.25, 8.81, 25.53], [-8.44, 10.06, 25.98], [-7.73, 5.61, 27.92], [-6.19, 7.51, 27.63], [-4.14, 6.3, 7.95], [-2.06, 7.45, 7.3], [-6.21, 2.96, 9.4], [-8.28, 4.42, 9.56], [-4.14, 5.91, 11.63], [-2.07, 7.37, 11.54], [-2.07, 8.79, 13.64], [-8.29, 4.4, 13.64], [-4.15, 5.86, 15.71], [-2.07, 7.33, 15.71], [-2.07, 8.79, 17.79], [-8.29, 4.4, 17.79], [-4.15, 5.86, 19.86], [-2.07, 7.33, 19.86], [-2.07, 8.79, 21.93], [-8.29, 4.4, 21.93], [-4.1, 5.64, 24.14], [-2.13, 7.24, 23.95], [-2.13, 8.66, 26.02], [-8.24, 4.28, 25.8], [-4.54, 5.69, 28.14], [-2.39, 7.08, 28.18], [0.01, 0.44, 7.95], [-10.36, 7.45, 7.3], [2.08, 2.96, 9.4], [0.01, 4.42, 9.56], [0.0, 0.05, 11.63], [-10.36, 7.37, 11.54], [2.07, 2.93, 13.64], [-0.0, 4.4, 13.64], [0.0, 0.0, 15.71], [-10.36, 7.33, 15.71], [2.07, 2.93, 17.79], [-0.0, 4.4, 17.79], [0.0, 0.0, 19.86], [-10.36, 7.33, 19.86], [2.07, 2.93, 21.93], [-0.0, 4.4, 21.93], [4.09, 5.86, 24.05], [-10.45, 7.38, 24.13], [1.82, 2.93, 26.36], [0.04, 4.75, 25.8], [-7.54, 9.67, 28.36], [-10.11, 5.73, 28.54], [0.01, 6.3, 7.95], [-2.06, 1.59, 7.3], [-2.07, 2.96, 9.4], [-4.14, 4.42, 9.56], [0.0, 5.91, 11.63], [-2.07, 1.51, 11.54], [-2.07, 2.93, 13.64], [-4.15, 4.4, 13.64], [-0.0, 5.86, 15.71], [-2.07, 1.47, 15.71], [-2.07, 2.93, 17.79], [-4.15, 4.4, 17.79], [-0.0, 5.86, 19.86], [-2.07, 1.47, 19.86], [-2.07, 2.93, 21.93], [-4.15, 4.4, 21.93], [0.12, 6.15, 23.74], [-1.97, 1.66, 24.14], [-1.81, 3.06, 26.37], [-4.11, 4.1, 26.2], [-0.01, 6.05, 27.8], [-0.08, 2.3, 28.11], [2.04, 4.85, 48.7], [-1.83, 2.03, 47.11], [1.55, 2.24, 47.88], [-1.39, 3.48, 47.54], [2.07, 3.8, 47.59], [-0.66, 1.01, 47.02], [0.86, 7.39, 46.95], [-11.46, 6.93, 47.0], [1.3, 4.17, 46.16], [-11.1, 7.01, 45.43], [1.66, 4.35, 44.62], [-1.79, 2.6, 44.6], [2.21, 5.85, 44.3], [-1.22, 4.1, 44.17], [-9.63, 9.21, 44.07], [0.33, 4.01, 43.76], [-2.54, 1.38, 43.76], [-11.67, 6.67, 42.91], [-2.33, 1.56, 42.17], [-11.45, 6.8, 41.31], [1.64, 5.02, 41.17], [1.51, 2.42, 40.96], [2.15, 6.53, 40.87], [-0.68, 3.8, 40.78], [-0.41, 0.64, 40.58], [0.9, 3.81, 40.43], [1.42, 7.14, 39.57], [1.1, 3.98, 38.83], [-2.5, 1.41, 37.97], [0.92, 1.58, 37.83], [-1.97, 2.89, 37.62], [1.43, 3.09, 37.53], [2.74, 6.22, 37.44], [0.25, 6.97, 37.24], [0.17, 0.37, 37.09], [0.7, 3.69, 36.23], [0.37, 0.54, 35.49], [0.93, 3.85, 34.65], [-2.56, 2.08, 34.26], [1.48, 5.33, 34.32], [-2.06, 3.6, 34.14], [-10.42, 8.63, 34.14], [-0.46, 3.6, 33.88], [0.84, 6.65, 33.65], [-0.16, 0.36, 33.02], [0.92, 6.55, 32.04], [0.12, 0.42, 31.44], [0.82, 4.45, 30.32], [0.66, 1.89, 31.01], [1.36, 5.99, 30.58], [-1.51, 3.32, 30.65], [2.98, 5.88, 30.58], [0.01, 3.08, 30.12], [0.84, 6.93, 29.42], [-4.87, 2.89, 48.7], [-4.6, 5.94, 47.11], [-1.21, 6.15, 47.88], [-4.15, 7.39, 47.54], [-0.7, 7.71, 47.59], [-3.43, 4.92, 47.02], [-6.05, 5.44, 46.95], [-1.79, 4.98, 47.0], [-1.46, 8.07, 46.16], [-1.42, 5.06, 45.43], [-1.1, 8.26, 44.62], [-4.55, 6.51, 44.6], [-4.7, 3.9, 44.3], [-3.99, 8.01, 44.17], [0.04, 7.26, 44.07], [-2.43, 7.91, 43.76], [-5.3, 5.29, 43.76], [-2.0, 4.72, 42.91], [-5.09, 5.47, 42.17], [-1.78, 4.85, 41.31], [-5.27, 3.07, 41.17], [-1.25, 6.33, 40.96], [-4.76, 4.57, 40.87], [-3.45, 7.71, 40.78], [-3.18, 4.55, 40.58], [-1.87, 7.72, 40.43], [-5.49, 5.18, 39.57], [-1.67, 7.89, 38.83], [-5.27, 5.31, 37.97], [-1.84, 5.49, 37.83], [-4.74, 6.8, 37.62], [-1.34, 6.99, 37.53], [-4.17, 4.27, 37.44], [-6.66, 5.01, 37.24], [-2.59, 4.28, 37.09], [-2.07, 7.6, 36.23], [-2.39, 4.45, 35.49], [-1.81, 7.75, 34.63], [-5.35, 5.99, 34.39], [-5.46, 3.38, 34.23], [-4.79, 7.49, 34.18], [-0.72, 6.7, 34.09], [-3.21, 7.42, 33.91], [-6.1, 4.76, 33.68], [-2.76, 4.26, 32.84], [-5.94, 4.94, 32.07], [-2.54, 4.4, 31.25], [-1.79, 8.49, 30.95], [-1.95, 5.88, 30.91], [-5.57, 4.19, 30.69], [-4.16, 7.29, 30.67], [-3.94, 4.27, 30.46], [-2.57, 7.25, 30.33], [-6.18, 4.75, 29.33], [-7.64, 6.8, 48.7], [-7.36, 9.85, 47.11], [-8.12, 4.2, 47.88], [-11.06, 5.44, 47.54], [-7.61, 5.75, 47.59], [-6.19, 8.83, 47.02], [-8.81, 9.35, 46.95], [-4.55, 8.89, 47.0], [-8.37, 6.12, 46.16], [-4.19, 8.97, 45.43], [-8.01, 6.3, 44.62], [-7.32, 10.41, 44.6], [-7.46, 7.81, 44.3], [-10.89, 6.05, 44.17], [-6.87, 5.3, 44.07], [-9.34, 5.96, 43.76], [-8.06, 9.19, 43.76], [-4.77, 8.62, 42.91], [-7.85, 9.38, 42.17], [-4.54, 8.76, 41.31], [-8.03, 6.98, 41.17], [-8.16, 4.38, 40.96], [-7.52, 8.48, 40.87], [-10.35, 5.76, 40.78], [-5.94, 8.45, 40.58], [-8.78, 5.76, 40.43], [-8.25, 9.09, 39.57], [-8.58, 5.93, 38.83], [-8.03, 9.22, 37.97], [-4.61, 9.4, 37.83], [-7.5, 10.71, 37.62], [-8.25, 5.04, 37.53], [-6.93, 8.18, 37.44], [-9.42, 8.92, 37.24], [-5.35, 8.18, 37.09], [-8.97, 5.65, 36.23], [-5.15, 8.35, 35.49], [-8.76, 5.79, 34.63], [-8.08, 9.87, 34.49], [-8.21, 7.27, 34.27], [-7.61, 11.38, 34.2], [-7.67, 4.74, 34.07], [-10.17, 5.52, 33.89], [-8.85, 8.66, 33.76], [-5.43, 8.19, 32.88], [-8.71, 8.88, 32.18], [-5.28, 8.32, 31.28], [-8.77, 6.51, 31.14], [-4.77, 9.8, 30.84], [-8.35, 8.07, 30.82], [-7.0, 11.06, 31.2], [-6.72, 8.02, 30.65], [-9.67, 5.34, 30.55], [-8.99, 8.67, 29.51]], "relaxed_positions_A": [[-8.28, 6.3, 7.95], [-6.21, 7.45, 7.3], [-6.21, 8.83, 9.4], [-8.28, 10.28, 9.56], [-8.29, 5.91, 11.63], [-6.21, 7.37, 11.54], [-6.22, 8.79, 13.64], [-8.29, 10.26, 13.64], [-8.29, 5.86, 15.71], [-6.22, 7.33, 15.71], [-6.22, 8.79, 17.79], [-8.29, 10.26, 17.79], [-8.29, 5.86, 19.86], [-6.22, 7.33, 19.86], [-6.22, 8.79, 21.93], [-8.29, 10.26, 21.93], [-8.37, 5.96, 23.94], [-6.14, 7.1, 23.76], [-6.24, 8.81, 25.55], [-8.45, 10.05, 25.98], [-7.73, 5.61, 27.91], [-6.19, 7.52, 27.66], [-4.14, 6.3, 7.95], [-2.06, 7.45, 7.3], [-6.21, 2.96, 9.4], [-8.28, 4.42, 9.56], [-4.14, 5.91, 11.63], [-2.07, 7.37, 11.54], [-2.07, 8.79, 13.64], [-8.29, 4.4, 13.64], [-4.15, 5.86, 15.71], [-2.07, 7.33, 15.71], [-2.07, 8.79, 17.79], [-8.29, 4.4, 17.79], [-4.15, 5.86, 19.86], [-2.07, 7.33, 19.86], [-2.07, 8.79, 21.93], [-8.29, 4.4, 21.93], [-4.09, 5.64, 24.13], [-2.13, 7.25, 23.96], [-2.12, 8.65, 26.04], [-8.23, 4.28, 25.8], [-4.53, 5.69, 28.14], [-2.38, 7.07, 28.19], [0.01, 0.44, 7.95], [-10.36, 7.45, 7.3], [2.08, 2.96, 9.4], [0.01, 4.42, 9.56], [0.0, 0.05, 11.63], [-10.36, 7.37, 11.54], [2.07, 2.93, 13.64], [0.0, 4.4, 13.64], [0.0, 0.0, 15.71], [-10.36, 7.33, 15.71], [2.07, 2.93, 17.79], [0.0, 4.4, 17.79], [0.0, 0.0, 19.86], [-10.36, 7.33, 19.86], [2.07, 2.93, 21.93], [0.0, 4.4, 21.93], [4.09, 5.84, 24.05], [-10.45, 7.37, 24.14], [1.83, 2.91, 26.37], [0.07, 4.75, 25.8], [-7.55, 9.68, 28.38], [-10.11, 5.74, 28.54], [0.01, 6.3, 7.95], [-2.06, 1.59, 7.3], [-2.07, 2.96, 9.4], [-4.14, 4.42, 9.56], [0.0, 5.91, 11.63], [-2.07, 1.51, 11.54], [-2.07, 2.93, 13.64], [-4.15, 4.4, 13.64], [0.0, 5.86, 15.71], [-2.07, 1.47, 15.71], [-2.07, 2.93, 17.79], [-4.15, 4.4, 17.79], [0.0, 5.86, 19.86], [-2.07, 1.47, 19.86], [-2.07, 2.93, 21.93], [-4.15, 4.4, 21.93], [0.13, 6.14, 23.73], [-1.96, 1.66, 24.14], [-1.8, 3.07, 26.34], [-4.1, 4.11, 26.2], [-0.01, 6.01, 27.82], [-0.08, 2.32, 28.12], [2.03, 4.85, 48.7], [-1.84, 2.03, 47.11], [1.55, 2.25, 47.87], [-1.39, 3.49, 47.54], [2.06, 3.8, 47.59], [-0.66, 1.01, 47.02], [0.86, 7.39, 46.95], [-11.46, 6.93, 47.0], [1.3, 4.17, 46.16], [-11.1, 7.02, 45.43], [1.66, 4.35, 44.62], [-1.79, 2.6, 44.6], [2.21, 5.85, 44.3], [-1.22, 4.1, 44.17], [-9.63, 9.22, 44.07], [0.33, 4.01, 43.76], [-2.54, 1.38, 43.76], [-11.68, 6.67, 42.91], [-2.33, 1.56, 42.17], [-11.45, 6.8, 41.31], [1.64, 5.03, 41.17], [1.51, 2.43, 40.96], [2.15, 6.53, 40.87], [-0.68, 3.8, 40.78], [-0.41, 0.64, 40.57], [0.89, 3.81, 40.43], [1.42, 7.14, 39.57], [1.09, 3.98, 38.83], [-2.5, 1.41, 37.97], [0.92, 1.59, 37.83], [-1.98, 2.89, 37.62], [1.42, 3.09, 37.53], [2.74, 6.22, 37.44], [0.25, 6.97, 37.23], [0.17, 0.37, 37.09], [0.7, 3.7, 36.23], [0.37, 0.54, 35.49], [0.93, 3.84, 34.64], [-2.56, 2.07, 34.28], [1.49, 5.32, 34.32], [-2.06, 3.6, 34.14], [-10.42, 8.63, 34.14], [-0.47, 3.6, 33.87], [0.84, 6.65, 33.66], [-0.17, 0.36, 33.02], [0.93, 6.56, 32.05], [0.12, 0.42, 31.44], [0.82, 4.46, 30.33], [0.66, 1.9, 31.02], [1.36, 5.99, 30.59], [-1.51, 3.31, 30.67], [2.98, 5.88, 30.58], [0.01, 3.09, 30.13], [0.82, 6.94, 29.43], [-4.87, 2.9, 48.7], [-4.6, 5.94, 47.11], [-1.21, 6.15, 47.87], [-4.16, 7.4, 47.54], [-0.7, 7.71, 47.59], [-3.43, 4.92, 47.02], [-6.05, 5.44, 46.95], [-1.79, 4.98, 47.0], [-1.46, 8.08, 46.16], [-1.43, 5.06, 45.43], [-1.1, 8.26, 44.62], [-4.55, 6.51, 44.6], [-4.7, 3.9, 44.3], [-3.99, 8.01, 44.17], [0.04, 7.26, 44.07], [-2.44, 7.92, 43.76], [-5.3, 5.29, 43.76], [-2.0, 4.72, 42.91], [-5.09, 5.47, 42.17], [-1.78, 4.85, 41.31], [-5.27, 3.07, 41.17], [-1.25, 6.34, 40.96], [-4.76, 4.58, 40.87], [-3.45, 7.71, 40.78], [-3.18, 4.55, 40.57], [-1.87, 7.72, 40.43], [-5.49, 5.19, 39.57], [-1.67, 7.89, 38.83], [-5.27, 5.32, 37.97], [-1.85, 5.49, 37.83], [-4.74, 6.8, 37.62], [-1.34, 7.0, 37.53], [-4.17, 4.27, 37.44], [-6.66, 5.01, 37.23], [-2.59, 4.28, 37.09], [-2.07, 7.61, 36.23], [-2.39, 4.45, 35.49], [-1.82, 7.75, 34.63], [-5.35, 5.99, 34.4], [-5.47, 3.38, 34.22], [-4.8, 7.49, 34.18], [-0.72, 6.7, 34.1], [-3.21, 7.41, 33.9], [-6.1, 4.76, 33.67], [-2.77, 4.26, 32.84], [-5.94, 4.95, 32.07], [-2.54, 4.4, 31.25], [-1.79, 8.49, 30.96], [-1.95, 5.88, 30.93], [-5.57, 4.19, 30.69], [-4.16, 7.29, 30.68], [-3.94, 4.27, 30.46], [-2.57, 7.25, 30.34], [-6.19, 4.76, 29.33], [-7.64, 6.8, 48.7], [-7.36, 9.85, 47.11], [-8.12, 4.2, 47.87], [-11.06, 5.44, 47.54], [-7.61, 5.75, 47.59], [-6.19, 8.83, 47.02], [-8.81, 9.35, 46.95], [-4.55, 8.89, 47.0], [-8.37, 6.12, 46.16], [-4.19, 8.97, 45.43], [-8.01, 6.3, 44.62], [-7.32, 10.42, 44.6], [-7.46, 7.81, 44.3], [-10.9, 6.06, 44.17], [-6.87, 5.31, 44.07], [-9.34, 5.96, 43.76], [-8.07, 9.2, 43.76], [-4.77, 8.63, 42.91], [-7.85, 9.38, 42.17], [-4.55, 8.76, 41.31], [-8.03, 6.98, 41.17], [-8.16, 4.38, 40.96], [-7.53, 8.48, 40.87], [-10.36, 5.76, 40.78], [-5.94, 8.46, 40.57], [-8.78, 5.77, 40.43], [-8.25, 9.09, 39.57], [-8.58, 5.94, 38.83], [-8.03, 9.22, 37.97], [-4.61, 9.4, 37.83], [-7.5, 10.71, 37.62], [-8.25, 5.04, 37.53], [-6.93, 8.18, 37.44], [-9.43, 8.92, 37.23], [-5.36, 8.19, 37.09], [-8.98, 5.65, 36.23], [-5.16, 8.36, 35.49], [-8.76, 5.79, 34.63], [-8.08, 9.87, 34.5], [-8.21, 7.27, 34.27], [-7.61, 11.38, 34.2], [-7.67, 4.74, 34.07], [-10.17, 5.52, 33.89], [-8.85, 8.66, 33.76], [-5.43, 8.2, 32.88], [-8.71, 8.88, 32.18], [-5.28, 8.32, 31.28], [-8.77, 6.51, 31.16], [-4.77, 9.79, 30.84], [-8.35, 8.06, 30.83], [-7.0, 11.06, 31.2], [-6.72, 8.01, 30.66], [-9.67, 5.34, 30.55], [-8.99, 8.67, 29.52]], "largest_force_eV_per_A": 0.029}, "notes_on_the_results": {"warnings": ["The slab of SiO₂ carries a field. The values are less sure for that.", "Alone, the slab of SiO₂ has states deep in its gap, as a face that isn't fully reconstructed does. Its bare levels, the dipole and the work may therefore be far from a real surface's, and so may the line-up where the crystals hardly bond.", "The joined cell has rearranged, moving an atom of Cd in CdS by 2.2 Å, and another search could end elsewhere.", "Alone, the slab of SiO₂ has rearranged, moving an atom of O by 1.9 Å. Its bare levels are that slab's, and the work is measured against it.", "The joined cell is the search's own, and wasn't started again from the lower bare film, so it may not be the lowest. A lower one would have a higher work, and could have another line-up and dipole.", "The comparison with measurements had each search's own bare slabs and joined cell, so it doesn't test a work that is found this way."], "why_null": "Values of valence_offset_eV, conduction_offset_eV, interface_dipole_eV and alignment that aren't known to be sound are left out."}, "run_times": ["structure search with the learned potential PET-MAD and D3 (250 atoms): 1,099 s on 16 vCPUs (AMD EPYC).", "r²SCAN+rVV10 potentials and edges of a bulk crystal in our DFT code, 2 runs (2 to 9 atoms): 8 to 13 s each on 16 vCPUs (AMD EPYC, Intel Xeon).", "HSE06 band edges of a bulk crystal in our DFT code, 2 runs (2 to 9 atoms): 7 to 16 s each on 16 vCPUs (AMD EPYC, Intel Xeon).", "r²SCAN+rVV10 relaxation of a slab in our DFT code, 3 runs (88 to 250 atoms): 51 to 434 s each on 16 vCPUs (AMD EPYC).", "r²SCAN+rVV10 single point of a slab in our DFT code, 3 runs (88 to 250 atoms): 87 to 503 s each on 16 vCPUs (AMD EPYC, Intel Xeon).", "r²SCAN+rVV10 relaxation of the film that starts from the table's slab in our DFT code (162 atoms): 137 s on 16 vCPUs (Intel Xeon).", "r²SCAN+rVV10 single point of the film that starts from the table's slab in our DFT code (162 atoms): 90 s on 16 vCPUs (Intel Xeon).", "HSE06 band edges of CdS, at listed points and over the zone, in our DFT code (2 atoms): 10 s on 16 vCPUs (AMD EPYC).", "HSE06 band edges of SiO₂, at listed points and over the zone, in our DFT code (9 atoms): 8 s on 16 vCPUs (AMD EPYC)."]}